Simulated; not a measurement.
{"formula": "Y11Nb3O24", "space_group": "P1", "property": "effective masses", "method": {"name": "r²SCAN without spin–orbit coupling or phonons, as the bare bands' conductivity masses, averaged over each edge's carriers at 300 K", "program": "The DFT code and BoltzTraP2 26.3.1"}, "notes": ["A carrier's mass is the harmonic mean over directions.", "The distance to the next band is the least at one k-point, among the states within 0.1 eV of the edge.", "A density-of-states mass gives the effective density of states at 300 K, and can lie under the conductivity mass where a band isn't parabolic.", "Values are capped at 50 mₑ. A heavier mass is only rough, and the interpolation's noise can make it far too light.", "Coordinates of k are in the reciprocal axes of the conventional cell.", "The remaining notes are on the crystal's structure and ground state.", "In a wide-gap oxide of Ti, V, Nb, Ta, Mo or W, the gap in r²SCAN is typically 0 to 15% below the measured edge of absorption, by our tests."], "caution": "Some of these results are doubtful; see the notes after them.", "values": {"electron_mass_mₑ": 14, "electron_masses_by_direction_mₑ": {"at 4° from [10−1]": 7.2, "at 4° from b": 14, "at 11° from [1−11]": "over 50"}, "electron_density_of_states_mass_mₑ": 9.4, "effective_density_of_conduction_states_at_300_K_per_cm3": 7.2e+20, "conduction_bottom_at": "zone-boundary point k = (0.5, 0, 0.5)", "distance_to_the_next_conduction_band_eV": 0.07, "hole_mass_mₑ": 8.8, "hole_masses_by_direction_mₑ": {"at 16° from the normal to the bc plane": 4.6, "at 15° from [01−1]": 14, "at 15° from [111]": 20}, "hole_density_of_states_mass_mₑ": 11, "effective_density_of_valence_states_at_300_K_per_cm3": 9.6e+20, "valence_top_at": "zone-boundary point k = (0.5, 0, 0)", "distance_to_the_next_valence_band_eV": 0.03}, "structure": {"cell": {"a": 8.298, "b": 8.341, "c": 8.4, "alpha": 70.84, "beta": 72.43, "gamma": 71.55}, "sites": [["Y", "1a", 0, 0, 0], ["Y", "1a", 0.0204, 0.8065, 0.6688], ["Y", "1a", 0.1928, 0.3597, 0.8846], ["Y", "1a", 0.2224, 0.1716, 0.547], ["Y", "1a", 0.3222, 0.9756, 0.2096], ["Y", "1a", 0.4964, 0.4984, 0.4829], ["Y", "1a", 0.5272, 0.3044, 0.1543], ["Y", "1a", 0.6888, 0.8657, 0.3792], ["Y", "1a", 0.715, 0.6658, 0.0452], ["Y", "1a", 0.8331, 0.4644, 0.6923], ["Y", "1a", 0.8868, 0.1964, 0.3512], ["Nb", "1a", 0.1001, 0.5956, 0.2815], ["Nb", "1a", 0.4001, 0.6835, 0.8271], ["Nb", "1a", 0.6059, 0.0815, 0.7666], ["O", "1a", 0.0108, 0.3782, 0.4073], ["O", "1a", 0.034, 0.2408, 0.7827], ["O", "1a", 0.0963, 0.1706, 0.1104], ["O", "1a", 0.1175, 0.0065, 0.4537], ["O", "1a", 0.1865, 0.802, 0.1727], ["O", "1a", 0.2107, 0.8894, 0.7831], ["O", "1a", 0.2713, 0.5255, 0.0262], ["O", "1a", 0.2862, 0.5992, 0.6936], ["O", "1a", 0.3163, 0.4416, 0.3597], ["O", "1a", 0.3969, 0.2278, 0.6747], ["O", "1a", 0.4436, 0.0749, 0.354], ["O", "1a", 0.4725, 0.1635, 0.9811], ["O", "1a", 0.5074, 0.8576, 0.8767], ["O", "1a", 0.5357, 0.7502, 0.2789], ["O", "1a", 0.5816, 0.6678, 0.6145], ["O", "1a", 0.6076, 0.5138, 0.9248], ["O", "1a", 0.6816, 0.417, 0.2542], ["O", "1a", 0.6988, 0.2913, 0.6364], ["O", "1a", 0.7441, 0.9874, 0.5636], ["O", "1a", 0.777, 0.0915, 0.1902], ["O", "1a", 0.8136, 0.9446, 0.8689], ["O", "1a", 0.9042, 0.7136, 0.1715], ["O", "1a", 0.9418, 0.5673, 0.8504], ["O", "1a", 0.9678, 0.6764, 0.486]], "relaxed_in": "r²SCAN", "starting_structure": "a guess, made by putting other elements into another crystal's structure, and relaxing or resizing it with learned potentials"}, "ground_state": {"method": "r²SCAN", "program": "dft", "energy_above_hull_meV_per_atom": 0, "magnetic_order": "none"}, "notes_on_the_results": {"notes": ["Electrons, whose edge lies at the zone-boundary point k = (0.5, 0, 0.5): 7.16 mₑ at 4° from [10−1], 13.8 at 4° from b and 150 at 11° from [1−11], with a harmonic mean of 13.7. Their density-of-states mass, with all bands and valleys, is 9.35 mₑ. At the edge's own wavevector, the next band lies 0.22 eV higher. Among the states within 0.1 eV of the edge, that vertical distance falls to about 0.07 eV.", "HSE06 puts the valence top at zone-boundary point k = (0, 0.5, 0.5), so the holes' masses may differ from these."], "on_the_method": {"known_error": "We have no test on bands as narrow as its electrons' and holes', whose masses depend strongly on the functional, and whose real carriers often hop as small polarons."}}, "run_times": {"this_property": ["r²SCAN single point with band energies, 5 runs (38 atoms, 3×3×3 k-mesh): from 49 s (bands at 63 k-points) to 2.3 min (bands at 296 k-points) on 16 vCPUs (AMD EPYC), summing to 9.0 min.", "BoltzTraP2, band interpolation and Boltzmann transport (38 atoms, 13 bands, 502 irreducible k-points): 10 s on 4 vCPUs (AMD EPYC).", "Together these used 2.4 vCPU-hours."]}}